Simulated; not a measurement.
{"material": "amorphous Si₆₄Al₂₈Sr₈ oxide", "family": "silicate, aluminate and oxynitride glasses", "design": {"Al": 28, "Mg": 0, "Sr": 8, "La": 0, "Y": 0, "Sc": 0, "Ta": 0, "Ti": 0, "nitrogen": 0}, "nominal_atomic_percent": {"Si": 23.02, "Al": 10.07, "Sr": 2.88, "O": 64.03}, "method": "One small cell of this glass, which a learned potential quenched from the melt. r²SCAN in the DFT code relaxed the atoms without spin, in a cell whose volume the potential had set, and HSE06 was run on the result. A gap lies between a cell's highest filled and lowest empty levels at Γ, so tail and defect states count. The formation energy is from the elements' crystals and O₂ and N₂ molecules, with no correction. The quench is many orders of magnitude faster than any real melt's, and the glass has no hydrogen or pores, so a deposited film may be denser or lighter. This composition may crystallise or unmix when it is really melted.", "check_against_measurements": "None of these values has been checked against measurements.", "atoms_in_the_cell": {"Al": 8, "O": 50, "Si": 18, "Sr": 2}, "shows_crystalline_order": false, "formation_energy_ev_per_atom": -3.004, "r2scan_gap_ev": 4.604, "hse06_gap_ev": 5.715, "relaxation": {"converged": true, "steps": 7, "energy_change_ev": -0.103, "largest_force_left_ev_per_angstrom": 0.061}, "structure_from_the_learned_potential": {"cubic_cell_side_angstrom": 10.395, "positions_angstrom": {"Al": [[8.414, 5.599, 2.689], [5.66, 4.6, 1.227], [0.915, 9.401, 4.934], [8.381, 9.361, 0.496], [5.486, 6.703, 6.488], [9.422, 2.91, 4.082], [7.657, 0.615, 3.296], [1.076, 2.901, 9.123]], "O": [[6.331, 9.661, 8.33], [7.384, 8.178, 10.079], [2.72, 8.407, 7.428], [8.139, 9.731, 4.568], [0.63, 6.837, 8.206], [2.63, 9.349, 4.994], [3.591, 1.387, 3.567], [4.971, 1.524, 8.884], [8.123, 9.529, 2.199], [4.064, 9.612, 2.035], [2.217, 8.77, 0.32], [0.593, 1.78, 7.865], [4.145, 1.588, 1.001], [0.419, 4.417, 8.559], [1.546, 5.351, 6.168], [4.901, 8.195, 5.843], [0.331, 0.545, 5.518], [4.744, 8.504, 10.116], [9.773, 5.249, 1.577], [7.346, 3.744, 6.387], [0.14, 2.885, 0.481], [9.046, 1.629, 2.479], [0.646, 9.437, 8.763], [8.426, 7.182, 3.31], [5.139, 2.529, 5.34], [0.663, 0.397, 0.823], [2.663, 6.177, 3.868], [2.733, 2.814, 9.544], [8.683, 0.673, 0.016], [0.251, 8.527, 6.342], [6.041, 0.867, 2.74], [6.96, 6.227, 5.69], [4.158, 5.614, 6.159], [0.397, 3.353, 3.073], [10.248, 2.977, 5.632], [6.711, 1.245, 6.879], [1.974, 4.878, 1.545], [9.892, 8.434, 0.379], [7.759, 2.015, 4.546], [5.184, 3.714, 10.262], [3.058, 3.848, 4.525], [9.303, 5.525, 6.704], [0.041, 8.893, 3.536], [4.271, 0.081, 6.814], [7.204, 5.249, 1.475], [4.48, 4.796, 2.419], [8.545, 4.593, 4.202], [5.929, 7.002, 8.201], [2.485, 1.961, 5.987], [3.584, 7.019, 1.545]], "Si": [[3.15, 5.7, 2.378], [3.673, 8.497, 0.942], [0.87, 1.89, 6.25], [8.842, 8.702, 3.479], [6.027, 8.267, 9.168], [5.485, 0.537, 7.746], [0.775, 9.363, 0.018], [2.903, 5.289, 5.236], [3.58, 2.374, 4.847], [1.129, 8.303, 7.667], [0.429, 5.438, 7.308], [0.544, 4.135, 1.716], [6.686, 2.428, 5.734], [9.773, 1.403, 1.002], [8.048, 5.082, 5.749], [4.498, 0.764, 2.351], [3.636, 9.08, 6.199], [4.213, 2.438, 10.013]], "Sr": [[8.867, 10.276, 7.001], [8.96, 6.192, 9.857]]}}, "structure_relaxed_by_dft": {"cubic_cell_side_angstrom": 10.395, "positions_angstrom": {"Al": [[8.412, 5.591, 2.678], [5.659, 4.605, 1.244], [0.921, 9.402, 4.903], [8.411, 9.397, 0.476], [5.487, 6.708, 6.483], [9.434, 2.885, 4.103], [7.643, 0.604, 3.294], [1.084, 2.908, 9.12]], "O": [[6.265, 9.67, 8.317], [7.447, 8.229, 9.995], [2.719, 8.347, 7.391], [8.109, 9.699, 4.538], [0.589, 6.836, 8.192], [2.633, 9.353, 4.981], [3.563, 1.397, 3.546], [4.942, 1.539, 8.894], [8.119, 9.542, 2.176], [4.07, 9.618, 2.062], [2.25, 8.77, 0.313], [0.629, 1.774, 7.872], [4.139, 1.598, 0.999], [0.388, 4.413, 8.564], [1.561, 5.343, 6.192], [4.925, 8.217, 5.858], [0.29, 0.542, 5.499], [4.805, 8.471, 10.183], [9.799, 5.247, 1.593], [7.301, 3.753, 6.365], [0.164, 2.892, 0.518], [9.083, 1.624, 2.511], [0.678, 9.419, 8.757], [8.411, 7.18, 3.279], [5.117, 2.517, 5.311], [0.701, 0.41, 0.809], [2.669, 6.193, 3.903], [2.73, 2.862, 9.562], [8.709, 0.712, 0.043], [0.255, 8.525, 6.32], [6.038, 0.902, 2.723], [6.981, 6.246, 5.693], [4.177, 5.603, 6.156], [0.421, 3.363, 3.121], [10.238, 2.975, 5.667], [6.668, 1.25, 6.884], [1.997, 4.866, 1.58], [9.922, 8.464, 0.399], [7.761, 1.975, 4.577], [5.191, 3.726, 10.275], [3.043, 3.851, 4.51], [9.299, 5.502, 6.683], [0.027, 8.897, 3.515], [4.208, 0.083, 6.835], [7.213, 5.238, 1.451], [4.502, 4.817, 2.449], [8.523, 4.571, 4.183], [5.939, 7.005, 8.201], [2.462, 1.94, 5.962], [3.581, 7.021, 1.589]], "Si": [[3.158, 5.701, 2.426], [3.696, 8.496, 0.972], [0.856, 1.863, 6.256], [8.831, 8.698, 3.443], [6.035, 8.275, 9.16], [5.43, 0.553, 7.748], [0.814, 9.372, 0.009], [2.911, 5.281, 5.254], [3.552, 2.37, 4.834], [1.13, 8.29, 7.647], [0.416, 5.428, 7.302], [0.569, 4.137, 1.767], [6.659, 2.418, 5.731], [9.81, 1.41, 1.028], [8.035, 5.074, 5.733], [4.487, 0.777, 2.348], [3.633, 9.072, 6.191], [4.208, 2.46, 10.025]], "Sr": [[8.768, 10.173, 6.876], [9.008, 6.21, 9.873]]}}, "run_times": ["a learned potential's quench at 7 K/ps in LAMMPS, 4 melts to a run, 4 runs (398 to 400 atoms): 2,669 to 2,791 s each on 4 vCPUs (AMD EPYC, Intel Xeon).", "a learned potential's quench of 6 small cells in LAMMPS (78 atoms): 177 s on 4 vCPUs (AMD EPYC).", "r²SCAN relaxation, 6 runs (78 to 81 atoms): 20 to 40 s each on 16 vCPUs (AMD EPYC).", "r²SCAN single point, 6 runs (78 to 81 atoms): 6 to 11 s each on 16 vCPUs (AMD EPYC, Intel Xeon).", "HSE06 single point, 6 runs (78 to 81 atoms): 12 to 30 s each on 16 vCPUs (AMD EPYC, Intel Xeon)."]}